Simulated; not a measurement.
{"title": "Ordered monolayers of R–PO(OH)₂ (R = octadecyl) on bare Cu(111)", "method": "Plane-wave PAW DFT in VASP 6.6.1, at 0 K with no vibrations. rev-vdW-DF2 relaxed the structures, and r²SCAN+rVV10, optB88-vdW and BEEF-vdW are single points on those. The three vdW-DFs use VASP's recommended PAW datasets at 500 eV, and r²SCAN+rVV10 harder ones at 600 eV. The single points have real-space projectors, a dipole correction and on a metal a finer mesh of k-points than the relaxations. Smearing is Gaussian, of 0.15 eV on a metal and otherwise 0.03, and energies are extrapolated to none. At each density, rigid molecules with extended chains were packed from random starts, the learned potential PET-MAD-S with D3 relaxed and varied the best of those, and DFT relaxed the lowest few. The free molecule is the lowest of up to four conformers, with its chain extended. A second search on the potential began from the lowest arrangements of the heads and their protons that it had found with ethyl tails.", "known_errors": "This kind of calculation missed our marks against measured monolayers, each of which was compared at its measured density, or else at the one with the lowest energy per molecule. For 33 layers the change of work function was off by 0.5 to 0.6 eV (69 to 87%, by the functional), mostly too negative, which is about as poor as guessing one value. Only 8 of those were measured from a clean face, and there rev-vdW-DF2 was off by 0.4 eV (56%). The tilts of 22 were off by 23° (109%), mostly too large. The thicknesses of 13 were off by 18%, and the densities of 18 by 19%, both mostly too small. The energies are unchecked. A second, harder search of 55 random layers found a packing over 0.1 eV lower for 3 of them, by up to 0.3 eV (16%). It moved their changes of work function, which depend strongly on the packing, by about 0.14 eV (12%) on average, and by up to 1.6 eV. Finer k-points moved 16 layers' energies by at most 0.02 eV (0.3% on average). The layer is a perfect crystal with at most three molecules in its cell, on a flat face. So small a cell can space the heads unevenly, which overstates a layer's crowding. A real layer has disordered chains, domains and pinholes, and may rebuild the face, as thiolates do on Cu, Ag and Au by binding adatoms. The search started from the stated form of the head, with acidic protons free to move, so another form may be lower. No barrier to forming the layer, or to its falling apart, was calculated. The energies leave out the entropy that a gas loses on binding, and any solvent, so they don't by themselves say which density forms. ", "face": {"name": "bare Cu(111)", "made": "The slab was cut from the bulk crystal, with 4 atomic layers. The lowest 2 are held at the bulk's places. It keeps the lattice constants of r²SCAN+rVV10, and was relaxed again in each layer's own cell."}, "molecule": {"formula": "C₁₈H₃₉O₃P", "smiles": "OP(=O)(O)CCCCCCCCCCCCCCCCCC", "R": "octadecyl"}, "equation": "R–PO(OH)₂ → RPO₃H* + ½ H₂", "notation": "* marks what is on the face, and a negative energy is downhill from the clean face and the gas. A tilt is from the face's normal, and the thickness runs from the clean face's highest atom to each molecule's highest, both other than H, and is averaged over the cell's molecules. The change of work function is that of the vacuum level over the face, against that under the slab.", "layers": [{"molecules_per_nm²": 5.21, "area_per_molecule_Å²": 19.2, "molecules_in_the_cell": 2, "k_points": "5×10", "energy_of_the_equation_per_molecule_eV": {"rev-vdW-DF2": -2.75, "r²SCAN+rVV10": -3.12, "optB88-vdW": -3.54, "BEEF-vdW": -1.71}, "energy_per_area_in_rev-vdW-DF2_eV_per_nm²": -14.3, "change_of_work_function_eV": {"rev-vdW-DF2": -1.07, "r²SCAN+rVV10": -1.1, "optB88-vdW": -1.02, "BEEF-vdW": -0.89}, "work_function_of_the_clean_slab_eV": {"rev-vdW-DF2": 5.08, "r²SCAN+rVV10": 4.95, "optB88-vdW": 5.1, "BEEF-vdW": 4.99}, "tilt_of_each_tail_degrees": [30, 30], "thickness_Å": 23.1, "gauche_bonds_within_the_cell's_tails": 0, "each_molecule's_bonds_to_the_face_Å": ["O–Cu 2.04, O–Cu 2.09", "O–Cu 2.02, O–Cu 2.06, O–Cu 2.20"], "packings_relaxed_with_the_potential": 240, "DFT's_other_packings_above_it_eV_per_molecule": [0.05, 0.09, 0.2]}, {"molecules_per_nm²": 4.55, "area_per_molecule_Å²": 22.0, "molecules_in_the_cell": 1, "k_points": "8×9", "energy_of_the_equation_per_molecule_eV": {"rev-vdW-DF2": -2.73, "r²SCAN+rVV10": -3.03, "optB88-vdW": -3.5, "BEEF-vdW": -1.8}, "energy_per_area_in_rev-vdW-DF2_eV_per_nm²": -12.4, "change_of_work_function_eV": {"rev-vdW-DF2": -1.01, "r²SCAN+rVV10": -1.05, "optB88-vdW": -0.96, "BEEF-vdW": -0.84}, "work_function_of_the_clean_slab_eV": {"rev-vdW-DF2": 5.08, "r²SCAN+rVV10": 4.94, "optB88-vdW": 5.08, "BEEF-vdW": 4.97}, "tilt_of_each_tail_degrees": [40], "thickness_Å": 20.9, "gauche_bonds_within_the_cell's_tails": 0, "each_molecule's_bonds_to_the_face_Å": ["O–Cu 2.06, O–Cu 2.06"], "packings_relaxed_with_the_potential": 239, "DFT's_other_packings_above_it_eV_per_molecule": [0.0, 0.07]}, {"molecules_per_nm²": 3.64, "area_per_molecule_Å²": 27.4, "molecules_in_the_cell": 1, "k_points": "7×10", "energy_of_the_equation_per_molecule_eV": {"rev-vdW-DF2": -2.74, "r²SCAN+rVV10": -3.09, "optB88-vdW": -3.49, "BEEF-vdW": -1.87}, "energy_per_area_in_rev-vdW-DF2_eV_per_nm²": -10.0, "change_of_work_function_eV": {"rev-vdW-DF2": -0.94, "r²SCAN+rVV10": -0.99, "optB88-vdW": -0.95, "BEEF-vdW": -0.8}, "work_function_of_the_clean_slab_eV": {"rev-vdW-DF2": 5.07, "r²SCAN+rVV10": 4.95, "optB88-vdW": 5.1, "BEEF-vdW": 4.98}, "tilt_of_each_tail_degrees": [52], "thickness_Å": 17.3, "gauche_bonds_within_the_cell's_tails": 0, "each_molecule's_bonds_to_the_face_Å": ["O–Cu 2.08, O–Cu 2.12, O–Cu 2.31"], "packings_relaxed_with_the_potential": 239, "DFT's_other_packings_above_it_eV_per_molecule": [0.04, 0.04]}], "between_the_densities": {"molecules_per_nm²_with_the_lowest_energy_per_molecule": {"rev-vdW-DF2": 5.21, "r²SCAN+rVV10": 5.21, "optB88-vdW": 5.21, "BEEF-vdW": 3.64}, "one_density_is_within_0.05_eV_of_the_lowest_in_every_method": true, "energy_of_each_added_molecule_eV": {"from 3.64 to 4.55 per nm²": {"rev-vdW-DF2": -2.7, "r²SCAN+rVV10": -2.8, "optB88-vdW": -3.6, "BEEF-vdW": -1.5}, "from 4.55 to 5.21 per nm²": {"rev-vdW-DF2": -2.9, "r²SCAN+rVV10": -3.7, "optB88-vdW": -3.8, "BEEF-vdW": -1.1}}, "note": "An added molecule's energy is a small difference between two layers, which magnifies their errors several times."}, "structure_of_one_layer": {"molecules_per_nm²": 4.55, "cell_Å": [[-2.518, 4.36, 0.0], [-3.776, -2.18, 0.0], [0.0, 0.0, 54.0]], "atoms_Å": ["Cu -2.52 1.45 1.00 held", "Cu -1.26 0.73 3.06 held", "Cu 0.04 0.02 5.15", "Cu -5.04 1.48 7.29", "Cu -1.26 -0.73 1.00 held", "Cu -2.52 2.91 3.06 held", "Cu -1.25 2.19 5.17", "Cu -3.73 -0.71 7.19", "Cu -3.78 -0.73 1.00 held", "Cu -2.52 -1.45 3.06 held", "Cu -3.76 2.17 5.16", "Cu -2.47 1.45 7.23", "Cu -5.04 1.45 1.00 held", "Cu -3.78 0.73 3.06 held", "Cu -2.50 0.01 5.11", "Cu -1.22 -0.72 7.14", "O -3.17 2.47 10.63", "P -3.69 1.12 10.03", "O -2.66 0.52 9.06", "O -5.06 1.35 9.34", "C -3.96 0.02 11.43", "C -2.78 -0.15 12.39", "C -3.07 -1.22 13.45", "C -1.90 -1.51 14.37", "C -2.21 -2.58 15.42", "C -1.03 -2.93 16.32", "C -1.36 -3.99 17.37", "C -0.18 -4.36 18.26", "C -0.52 -5.41 19.31", "C 0.65 -5.79 20.21", "C 0.30 -6.84 21.26", "C 1.47 -7.23 22.16", "C 1.11 -8.28 23.21", "C 2.28 -8.66 24.11", "C 1.91 -9.69 25.17", "C 3.07 -10.08 26.09", "C 2.68 -11.10 27.16", "C 3.83 -11.49 28.08", "H -6.22 0.77 10.07", "H -4.85 0.39 11.97", "H -4.24 -0.95 10.99", "H -1.88 -0.45 11.82", "H -2.55 0.81 12.88", "H -3.95 -0.91 14.05", "H -3.38 -2.15 12.94", "H -1.03 -1.84 13.76", "H -1.57 -0.58 14.88", "H -3.06 -2.24 16.04", "H -2.57 -3.50 14.91", "H -0.19 -3.28 15.69", "H -0.66 -2.01 16.82", "H -1.74 -4.90 16.86", "H -2.20 -3.63 17.99", "H 0.20 -3.45 18.77", "H 0.66 -4.72 17.63", "H -0.91 -6.32 18.80", "H -1.36 -5.05 19.94", "H 1.49 -6.16 19.58", "H 1.03 -4.88 20.71", "H -0.53 -6.47 21.88", "H -0.09 -7.75 20.75", "H 1.86 -6.32 22.66", "H 2.31 -7.61 21.53", "H 0.72 -9.18 22.70", "H 0.28 -7.90 23.83", "H 3.11 -9.05 23.49", "H 2.68 -7.75 24.61", "H 1.07 -9.30 25.79", "H 1.51 -10.60 24.68", "H 3.47 -9.17 26.58", "H 3.90 -10.49 25.48", "H 1.85 -10.68 27.77", "H 2.27 -12.00 26.67", "H 4.68 -11.90 27.50", "H 4.21 -10.62 28.65", "H 3.52 -12.26 28.81"]}, "run_times": ["rev-vdW-DF2 relaxation of a molecule in VASP, with the learned potential PET-MAD-S choosing the steps, 3 runs (61 atoms): 573 to 789 s each on 32 vCPUs (AMD EPYC).", "single points of a molecule in VASP, in rev-vdW-DF2, optB88-vdW, BEEF-vdW (61 atoms): 480 s on 32 vCPUs (AMD EPYC).", "single points of a molecule in VASP, in r²SCAN+rVV10 (61 atoms): 666 s on 32 vCPUs (Intel Xeon).", "rev-vdW-DF2 relaxation of a molecule in VASP, with the learned potential PET-MAD-S choosing the steps (2 atoms): 160 s on 8 vCPUs (AMD EPYC).", "single points of a molecule in VASP, in rev-vdW-DF2, optB88-vdW, BEEF-vdW (2 atoms): 206 s on 8 vCPUs (AMD EPYC).", "single points of a molecule in VASP, in r²SCAN+rVV10 (2 atoms): 183 s on 8 vCPUs (AMD EPYC).", "search over packings with the learned potential PET-MAD-S and D3, 6 runs (52 to 148 atoms): 348 to 1,504 s each on 32 vCPUs (AMD EPYC).", "rev-vdW-DF2 relaxation in VASP, with the learned potential PET-MAD-S choosing the steps, 14 runs (76 to 148 atoms): 1,610 to 32,880 s each on 32 vCPUs (AMD EPYC, Intel Xeon).", "rev-vdW-DF2 relaxation in VASP, with the learned potential PET-MAD-S choosing the steps, 7 runs (16 to 28 atoms): 794 to 1,799 s each on 16 vCPUs (AMD EPYC, Intel Xeon).", "single points in VASP, in rev-vdW-DF2, optB88-vdW, BEEF-vdW, 4 runs (76 to 148 atoms): 2,181 to 3,500 s each on 32 vCPUs (AMD EPYC).", "single points in VASP, in r²SCAN+rVV10, 6 runs (16 to 148 atoms): 895 to 9,219 s each on 32 vCPUs (AMD EPYC).", "single points in VASP, in rev-vdW-DF2, with spin, 3 runs (76 to 148 atoms): 711 to 1,978 s each on 32 vCPUs (AMD EPYC).", "single points in VASP, in rev-vdW-DF2, optB88-vdW, BEEF-vdW, 4 runs (16 to 28 atoms): 1,246 to 3,393 s each on 16 vCPUs (AMD EPYC, Intel Xeon).", "search over packings with the learned potential PET-MAD-S and D3, 12 runs (28 to 80 atoms): 178 to 749 s each on 16 vCPUs (AMD EPYC, Intel Xeon)."]}